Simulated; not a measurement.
{"series": "Paramagnetic pairs with Sb on a site of Si in silicon, at the charge 0", "what_changes": "its partner (a small v is a vacancy)", "about": "These values are gathered from the members' own records, and the series may have further members that aren't given here. A pair of members is compared in the methods that have both. The methods disagree on it if two put it in opposite orders, each by more than any stated margin, and it's otherwise too close to tell if one is within that margin. Signs are counted likewise. A percentage is null where the mean size is within the margin. Agreement between methods doesn't show that they're right.", "quantities": [{"quantity": "the principal hyperfine coupling of ²⁹Si, for the shell and along the axis where it's largest in HSE06, in MHz", "methods_and_checks": ["These are calculated by DFT in VASP, in HSE06, a dielectric-dependent PBE0, r²SCAN and PBEsol, all at HSE06's static structure, with no spin–orbit coupling. Even in the hybrids, a small isotropic part can be off by tens of per cent or more for that reason, as each record's tests on radicals show. Each cell has one k-point. For the same spin density a coupling goes as 1/S. Against measured couplings, HSE06's median error in size was 7% for nuclei other than transition-metal guests' own, which passed our check, and 39% for those, which missed it: d³ and d⁵ ions were too small, and the d⁷ and d⁸ ions of Co, Ni and Cu too large."], "members": [{"member": "Au_Si, S = 1", "note": "another state is close", "HSE06": -79.7, "DD-PBE0": -68.7, "r²SCAN": -77.6, "PBEsol": -59.2}, {"member": "C_Si, S = 1/2", "HSE06": -23.2, "DD-PBE0": -23.3, "r²SCAN": -23.5, "PBEsol": -23.1}, {"member": "C_i, S = 1/2", "note": "In PBEsol this coupling differs between the one k-point and a mesh by 17% of the larger.", "HSE06": -208.0, "DD-PBE0": -177.0, "r²SCAN": -232.0, "PBEsol": -140.0}, {"member": "Pt_Si, S = 1/2", "note": "its own record has a further note; the PAW file's error in its metal's a is large. The energy changes little in HSE06 as the spin is shared otherwise among its atoms, so a real centre may share it otherwise, or show an average. In PBEsol this coupling differs between the one k-point and a mesh by 18% of the larger.", "HSE06": -119.0, "DD-PBE0": -101.0, "r²SCAN": -112.0, "PBEsol": -73.3}, {"member": "S_Si, S = 1/2", "note": "its spin is spread widely. In PBEsol this coupling differs between the one k-point and a mesh by 19% of the larger.", "HSE06": -45.4}, {"member": "Se_Si, S = 1/2", "note": "its spin is spread widely. In PBEsol this coupling differs between the one k-point and a mesh by 15% of the larger.", "HSE06": -44.3, "DD-PBE0": -38.1, "r²SCAN": -53.1, "PBEsol": -30.2}, {"member": "Si_i, S = 1/2", "HSE06": -76.9, "DD-PBE0": -78.4, "r²SCAN": -82.1, "PBEsol": -79.3}, {"member": "Te_Si, S = 1/2", "note": "its spin is spread widely", "HSE06": -31.2}, {"member": "Zn_Si, S = 1/2", "note": "its own record has a further note; its spin is spread widely. The energy changes little in HSE06 as the spin is shared otherwise among its atoms, so a real centre may share it otherwise, or show an average. In PBEsol this coupling differs between the one k-point and a mesh by 19% of the larger.", "HSE06": -151.0, "DD-PBE0": -117.0, "r²SCAN": -130.0}, {"member": "v_Si, S = 1/2", "note": "another state is close", "HSE06": -423.0, "DD-PBE0": -374.0, "r²SCAN": -445.0, "PBEsol": -323.0}]}]}